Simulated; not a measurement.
{"formula": "CoTaS4", "space_group": "Pmn2_1", "property": "orbital make-up of the electronic states", "method": {"name": "r²SCAN+rVV10, with Löwdin's projections of the states", "program": "our DFT code", "known_error": "In our tests on 61 crystals, our DFT code and VASP agreed within 0.05 eV on a centre and 1 point on a share nine times in ten, but another choice of orbitals often changes a share by 10 to 60% of itself, and typically moves a centre by 0.1 eV, or by 0.3 for an early metal's d and 0.7 for a metal's p."}, "notes": ["Our DFT code projects the states on free atoms' orbitals, made orthogonal by Löwdin's method, and our own script averages over energy, so counts and shares are approximate.", "A shell's centre is the mean energy of the middle 80% of its filled states, over all its element's atoms, and its marks are the means around their 10% and 90% points. Its count includes its share of the bonds, so a formally empty shell has one too.", "Energies are from the valence-band top, and states are counted down to −12 eV, or −17 for Ta 5d and S 3p. A shell may have gaps between its marks, so its centre is a mean and needn't be a level. Weight in a distant band can pull a mark far out, and the centre too.", "The shares of the highest filled and the lowest empty state are means over any states that are degenerate with them. Those within 0.3 eV can differ, since a flatter band nearby can outweigh that state.", "The rest of the states lies in shells that aren't named, such as most elements' outer s, or in no orbital, as between the atoms. Most metals' empty p shells aren't projected on, so their neighbours' counts and shares take in part of that weight.", "These states are calculated without spin–orbit coupling, which would split Ta 5d."], "caution": "The crystal's structure or ground state is in some doubt; see the notes after the results.", "structure": {"cell": {"a": 3.354, "b": 11.272, "c": 11.67}, "sites": [["Co", "2a", 0, 0.03, 0], ["Co", "2a", 0, 0.2285, 0.494], ["Ta", "2a", 0, 0.5557, 0.9906], ["Ta", "2a", 0, 0.7549, 0.503], ["S", "2a", 0, 0.0558, 0.4016], ["S", "2a", 0, 0.181, 0.8676], ["S", "2a", 0, 0.3563, 0.1136], ["S", "2a", 0, 0.3797, 0.6258], ["S", "2a", 0, 0.555, 0.3807], ["S", "2a", 0, 0.7139, 0.8671], ["S", "2a", 0, 0.8574, 0.0923], ["S", "2a", 0, 0.9127, 0.6273]], "relaxed_in": "r²SCAN+rVV10", "starting_structure": "a guess, made by putting other elements into another crystal's structure, and relaxing or resizing it with learned potentials"}, "values": {"filled_shells": {"Co 3d": {"electrons_per_atom": 7.6, "centre_eV": -2.02, "lower_mark_eV": -4.3, "upper_mark_eV": -0.8}, "Ta 5d": {"electrons_per_atom": 3.7, "centre_eV": null, "lower_mark_eV": null, "upper_mark_eV": -1.4}, "S 3p": {"electrons_per_atom": 4.4, "centre_eV": -3.43, "lower_mark_eV": -5.7, "upper_mark_eV": -1.0}}, "shares_within_0.3_eV_of_the_valence_band_top_percent": {"S 3p": 70, "Co 3d": 21, "Ta 5d": 7, "the rest": 3}, "shares_within_0.3_eV_of_the_conduction_band_bottom_percent": {"Ta 5d": 58, "S 3p": 31, "Co 3d": 4, "the rest": 6}, "shares_of_the_highest_filled_state_percent": {"S 3p": 80, "Co 3d": 11, "Ta 5d": 6, "the rest": 2}, "shares_of_the_lowest_empty_state_percent": {"Ta 5d": 58, "S 3p": 33, "Co 3d": 4, "the rest": 5}}, "ground_state": {"method": "r²SCAN+rVV10", "program": "our DFT code", "energy_above_hull_meV_per_atom": 0, "magnetic_order": "none"}, "notes_on_the_results": {"notes": ["Part of Ta 5d lies far down, among the s bands, which pull its lower mark down to −10.9 eV, and can pull its centre too, which comes out at −4.27 eV, so neither is given as a value.", "The remaining notes are on the crystal's structure and ground state.", "In r²SCAN+rVV10, a gap as narrow as this crystal's is often half the real one, or less."]}, "run_times": {"this_property": ["Our DFT code, r²SCAN+rVV10 single point with density of states (24 atoms, 81 k-points, 425-point k-mesh for the density of states): 88 s on 16 vCPUs (AMD EPYC)."]}}